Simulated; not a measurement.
{"film": "amorphous In–Ga oxide (In:Ga = 2:1)", "defect": "one added O", "series": "Added O atoms in amorphous In–Ga oxide (In:Ga = 2:1), from site to site", "method": "Plane-wave PAW DFT in our DFT code, at the one k-point (¼, ¼, ¼) and at the film's own fixed lattice. r²SCAN found the structures, with the middle of a smooth cutoff at 330 eV in the searches and then at 540 eV. HSE06, DD-PBE0 and HISS are single points at those structures, at 510 eV. DD-PBE0 has 1/ε∞ = 0.259 of exact exchange, by the film's calculated ε∞, and HISS is a double range-separated hybrid. An even number of electrons was relaxed without spin, and then tested for a lower magnetic state in r²SCAN, but in the hybrids only at a peroxide's saddles with a narrow gap. \"HSE06, relaxed\" is no single point, but has each structure converged again in HSE06. At each charge DFT relaxed starting structures about the site. Where a first round of those gave a form of the wanted sort, with an even number of electrons, a learned potential proposed more. The lowest form of that sort was taken, which needn't be the lowest in the cell. Where hops were searched, it then settled, step by step, into any lower minimum that it reaches with its charge kept, either over less than 0.2 eV or, if that minimum is no hop away, by a way no higher than its lowest hop. The film wasn't annealed about it. At −2 the added O is an oxide ion like the rest, and is taken to be the one that is left over when all O are matched to the perfect film's sites by the least movement. At 0 two O are bonded, as a peroxide. The first starts lay within about 3.5 Å of the chosen O, and were followed wherever they relaxed to. The charge −1, which has one hole within 4.2 Å of the added O, was searched from their forms. A single hole counts as trapped if two atoms have at least 0.45 of its spin in r²SCAN, by Hirshfeld's moments. r²SCAN tends to spread a hole, and to distort the film too little about it. It may find none where a hybrid would, and the hybrids' single points may bind one too weakly. That, or a missed form, would make the correlation energy U too low. So a hole was also relaxed in HSE06 directly, with the metals pushed back from one O near the defect, and the spin set there. It began from r²SCAN's lowest minimum, or from the form with no hole, and r²SCAN's starts may include its result. In \"HSE06, relaxed\", levels and comparisons between sites take the lower of the two forms, unless that hole went over 4.2 Å away. Where it's over 0.1 eV the lower, those comparisons leave out the other methods' values that involve this charge, as a film's means always do. They leave out those values in every method where HSE06's hole didn't stay at the defect, and r²SCAN's lies over 0.2 eV above one that spread or went elsewhere. A hop moves the defect by over 1.5 Å, or changes which anions are bonded to each other. It keeps its charge all the way, and in r²SCAN has a barrier back of at least 0.15 eV. Ways on which the charge leaves for a band weren't aimed at, and don't count. An oxide ion often moves by pushing on the next, so any O within 3 Å of it may make that move. But where the spare's own place moves no more than 1.5 Å, it's called a rearrangement, and isn't ranked among the ion's hops. A peroxide's paths were searched without spin, so a lower one on which its two holes part would be missed. A hop's barrier is r²SCAN's highest saddle over the start, with no zero-point energy or correction for images. Where it has several, those within 0.1 eV of that one were tested too, and some lower ones, as where its prefactor is large. So was every saddle at which a peroxide's bond is over 1.6 Å long, or shared with a third O, as the hybrids raise those. Its rate adds the waiting time over any of them that lengthens the wait by a quarter or more in some method. An untested one may still be the slowest. A rate is along that one way, and counts no time in any minimum but the start. A hop's end may fall further. A single hop may be undone, so these aren't the activation energies of diffusion. Climbing-image nudged elastic bands (NEBs) ran towards the likeliest neighbouring minima. A saddle was sought at each hump, and any that converged was relaxed down both sides, until saddles, or NEBs with no hump, joined the two ends, or a few rounds had run. The lowest hops found are given, with each sort of end in turn. Rates are from harmonic transition-state theory with quantum modes and no thermal expansion, times Skodje and Truhlar's tunnelling factor for a parabolic barrier. A prefactor is one saddle's rate divided by exp(−barrier/kT), so it includes the zero-point energy, which the barrier leaves out. Every method's rate has r²SCAN's prefactor, in which any other mode within 15 cm⁻¹ of zero counts as 15. The modes are the whole cell's, at the lower cutoff. Structures and charges are r²SCAN's. A way that was still unjoined after a few rounds of NEBs was dropped, unless those put it under every joined hop, in which case more were run. In, Ga and Zn count as bonded to O, F or N within 2.65, 2.35 and 2.5 Å, and to Cl within 0.35 more. Two anions are bonded within 2.1 Å, or 2.3 with Cl. A metal's count of O leaves out an added O₂. Its bond to O is broken or made if it passes that length by 0.15 Å on both sides.", "film's_making": "The film is modelled by 8 cubic, periodic and stoichiometric cells of 180 atoms, with no surface and no hydrogen of their own. A learned potential cooled each from a melt, at 10 K/ps from 1,900 to 700 K, at no pressure. r²SCAN relaxed the cells to zero pressure, though a cube keeps a shear stress of about 1 GPa, and aged them: it put a vacancy (neutral, and +2) or a proton at each O, or a hydride beside each metal atom, relaxed, undid that and relaxed again, and kept any form that was over 0.04 eV lower with no O–O or metal–metal bond. A wider search can still find lower ones. A sputtered or ALD film isn't made so, and its structure may differ.", "known_errors": "At 14 sites of seven such defects in two compositions, r²SCAN's search was repeated with about twice the starts and paths. Two, of F and Cl in an O's place, found lower starts and hadn't ended. Of the others' 14 lowest barriers, eight stayed within 0.05 eV, and six fell, by 3 to 23%, so a lower hop is often missed. Converged again in cells four times as large, in r²SCAN at the lower cutoff, 13 barriers moved by 0.06 eV (root mean square; 4% of their mean), and one of them by about 20%. Another, which moves 26 atoms, didn't converge there. At the same structures, 94 r²SCAN barriers, none of them O₂'s, differed in VASP by 0.05 eV (root mean square; 4% of their mean), and the oxide ion's by 9%. Against the RPA at the same structures, 131 barriers of F, Cl, N₂ and the oxide ion differed by 8% in r²SCAN, 4% in HSE06, 5% in DD-PBE0 and 14% in HISS (root mean squares, over their mean of 1.3 eV). But 31 of a peroxide were on average 5% under the RPA's in r²SCAN, and 28% over it in HSE06, 33% in DD-PBE0 and 55% in HISS. These defects' prefactors weren't tested, and nor was the harmonic approximation.", "lab_check": "We know of no measured barrier or rate that is surely this defect's, so these values are unchecked.", "cell": {"atoms": "In48 Ga24 O108", "side_Å": 13.19, "film's_density_g/cm³": 6.44}, "site": "cell 4, site 80, an O that was chosen at random, apart from its cell's others", "charges": [{"charge": "−2", "start": {"it_is": "an oxide ion", "its_anions": [{"atom": "O", "its_metals_(and_how_many_O_each_has)": "Ga at 1.88 Å (5 O), Ga at 1.95 Å (5 O), In at 2.24 Å (6 O)", "Bader_charge_e": -1.33}]}, "other_charges'_lowest_forms,_with_electrons_at_the_conduction_edge": {"0": {"away_Å": 7.6, "over_this_start,_with_that_move_but_no_barrier_eV": {"r²SCAN": 1.27, "HSE06": 1.51, "DD-PBE0": 2.19, "HISS": 2.42, "HSE06, relaxed": 1.63}}, "−1": {"away_Å": 0.1, "over_this_start,_with_that_move_but_no_barrier_eV": {"r²SCAN": 0.9, "HSE06": 1.23, "DD-PBE0": 1.57, "HISS": 1.75, "HSE06, relaxed": 1.3}}}, "search": "22 relaxations at neighbouring places, 13 NEBs and 15 saddles, some of which may be the same", "hops": [{"hop": "the spare oxide ion moves on", "the_spare's_place_moves,_whichever_O_takes_it,_by_Å": 3.9, "saddles_on_the_way": 1, "film's_change": {"furthest_move": "O by 2.10 Å", "move_over_0.5_Å": "6 O, 2 Ga and 1 In", "bonds_broken": "3 In–O and 3 Ga–O", "bonds_made": "4 In–O and 3 Ga–O"}, "saddle": {"its_unstable_mode_moves_most": "O", "moving_O's_metals": "Ga at 1.87 Å (5 O), In at 2.25 Å (7 O), Ga at 2.31 Å (5 O), In at 2.39 Å (7 O)", "atoms_within_3.5_Å_of_the_moving_O_xyz": "O 0.00 0.00 0.00; Ga 0.43 -1.62 0.81; In -2.18 -0.46 -0.28; Ga 2.20 0.69 -0.11; In -0.67 2.21 -0.61; O 1.15 2.08 0.73; Ga 0.72 0.83 2.26; O 2.13 -0.71 1.14; O -1.40 -2.18 0.99; O -2.25 1.53 0.54; O -1.72 0.84 -2.02; O -1.33 -1.87 -1.74; O 0.13 -0.89 2.77; O 2.56 0.60 -1.90; O 1.08 -3.10 -0.12", "imaginary_wavenumber_cm⁻¹": 94}, "end": {"it_is": "an oxide ion", "its_anions": [{"atom": "O", "its_metals_(and_how_many_O_each_has)": "Ga at 1.91 Å (5 O), In at 2.10 Å (5 O), In at 2.16 Å (6 O), In at 2.46 Å (7 O)", "Bader_charge_e": -1.3}]}, "end_over_the_start_eV": {"r²SCAN": 0.67, "HSE06": 0.77, "DD-PBE0": 0.78, "HISS": 0.94, "HSE06, relaxed": 0.78}, "barrier_eV": {"r²SCAN": 0.84, "HSE06": 0.97, "DD-PBE0": 0.98, "HISS": 1.16, "HSE06, relaxed": 0.98}, "barrier's_range_across_methods": {"eV": 0.32, "percent_of_their_mean": 32}, "zero-point_change_eV": -0.05, "rates": {"100 °C": {"prefactor_THz": 46.0, "log10_of_the_rate_per_second": {"r²SCAN": 2.4, "HSE06": 0.5, "DD-PBE0": 0.4, "HISS": -1.9, "HSE06, relaxed": 0.4}, "range_in_decades": 4.3}, "250 °C": {"prefactor_THz": 38.0, "log10_of_the_rate_per_second": {"r²SCAN": 5.5, "HSE06": 4.2, "DD-PBE0": 4.1, "HISS": 2.4, "HSE06, relaxed": 4.1}, "range_in_decades": 3.1}, "400 °C": {"prefactor_THz": 35.0, "log10_of_the_rate_per_second": {"r²SCAN": 7.3, "HSE06": 6.3, "DD-PBE0": 6.2, "HISS": 4.9, "HSE06, relaxed": 6.2}, "range_in_decades": 2.4}}}], "barriers_of_the_other_hops_that_were_found,_in_r²SCAN_at_the_lower_cutoff_eV": [1.28, 1.42, 1.56, 1.67, 1.75], "notes": ["r²SCAN's search also met a minimum 0.86 eV under the start, with the defect 6.3 Å away and 13 of the atoms moved by over 0.5 Å. That may be a gain of the film's own."]}, {"charge": "0", "start": {"it_is": "a peroxide ion", "bonds": ["O–O at 1.460 Å"], "its_anions": [{"atom": "O", "its_metals_(and_how_many_O_each_has)": "In at 2.10 Å (5 O), In at 2.12 Å (5 O)", "Bader_charge_e": -0.72}, {"atom": "O", "its_metals_(and_how_many_O_each_has)": "In at 2.27 Å (6 O), In at 2.33 Å (6 O)", "Bader_charge_e": -0.68}]}, "other_charges'_lowest_forms,_with_electrons_at_the_conduction_edge": {"−1": {"away_Å": 7.6, "over_this_start,_with_that_move_but_no_barrier_eV": {"r²SCAN": -0.36, "HSE06": -0.28, "DD-PBE0": -0.62, "HISS": -0.66, "HSE06, relaxed": -0.33}}, "−2": {"away_Å": 7.6, "over_this_start,_with_that_move_but_no_barrier_eV": {"r²SCAN": -1.27, "HSE06": -1.51, "DD-PBE0": -2.19, "HISS": -2.42, "HSE06, relaxed": -1.63}}}, "search": "36 relaxations at neighbouring places, 16 NEBs and 21 saddles, some of which may be the same", "hops": [{"hop": "the O–O bond passes to another pair of O", "saddles_on_the_way": 2, "film's_change": {"furthest_move": "O by 1.83 Å", "move_over_0.5_Å": "2 O", "bonds_broken": "2 In–O", "bonds_made": "3 In–O"}, "saddle": {"its_unstable_mode_moves_most": "O", "bonds": ["O–O at 1.905 Å", "O–O at 1.913 Å"], "its_anions": [{"atom": "O", "its_metals_(and_how_many_O_each_has)": "Ga at 1.98 Å (5 O), In at 2.49 Å (6 O), In at 2.51 Å (6 O)", "Bader_charge_e": -0.67}, {"atom": "O", "its_metals_(and_how_many_O_each_has)": "Ga at 1.92 Å (5 O), In at 2.14 Å (6 O), In at 2.35 Å (6 O)", "Bader_charge_e": -1.01}, {"atom": "O", "its_metals_(and_how_many_O_each_has)": "In at 2.10 Å (5 O), In at 2.15 Å (5 O), In at 2.27 Å (6 O)", "Bader_charge_e": -1.07}], "moving_O's_metals": "Ga at 1.98 Å (5 O), In at 2.49 Å (6 O), In at 2.51 Å (6 O)", "atoms_within_3.5_Å_of_the_moving_O_xyz": "O 0.00 0.00 0.00; O -1.44 0.98 -0.77; O 1.31 -0.70 1.20; Ga -1.43 0.76 1.14; In 0.87 -2.03 -1.17; In 0.37 1.02 -2.27; O 1.92 -0.36 -1.93; O -1.60 -0.82 2.10; O -0.88 -1.48 -2.33; O -0.27 1.91 2.19; O 0.89 2.65 -1.08; In 1.77 1.08 2.20; In 0.10 -1.75 2.80; In -2.59 -0.01 -2.28", "imaginary_wavenumber_cm⁻¹": 302}, "end": {"it_is": "a peroxide ion", "bonds": ["O–O at 1.554 Å"], "its_anions": [{"atom": "O", "its_metals_(and_how_many_O_each_has)": "Ga at 1.96 Å (5 O), In at 2.19 Å (6 O)", "Bader_charge_e": -0.75}, {"atom": "O", "its_metals_(and_how_many_O_each_has)": "Ga at 1.98 Å (5 O), In at 2.32 Å (5 O), In at 2.61 Å (6 O)", "Bader_charge_e": -0.73}]}, "end_over_the_start_eV": {"r²SCAN": 0.39, "HSE06": 0.41, "DD-PBE0": 0.41, "HISS": 0.42}, "barrier_eV": {"r²SCAN": 0.8, "HSE06": 1.16, "DD-PBE0": 1.19, "HISS": 1.46, "HSE06, relaxed": 1.16}, "barrier's_range_across_methods": {"eV": 0.65, "percent_of_their_mean": 57}, "zero-point_change_eV": -0.04, "rates": {"100 °C": {"prefactor_THz": 18.0, "log10_of_the_rate_per_second": {"r²SCAN": 2.4, "HSE06": -2.4, "DD-PBE0": -2.8, "HISS": -6.4, "HSE06, relaxed": -2.4}, "range_in_decades": 8.8}, "250 °C": {"prefactor_THz": 15.0, "log10_of_the_rate_per_second": {"r²SCAN": 5.4, "HSE06": 2.0, "DD-PBE0": 1.7, "HISS": -0.9, "HSE06, relaxed": 2.0}, "range_in_decades": 6.3}, "400 °C": {"prefactor_THz": 14.0, "log10_of_the_rate_per_second": {"r²SCAN": 7.1, "HSE06": 4.4, "DD-PBE0": 4.2, "HISS": 2.2, "HSE06, relaxed": 4.4}, "range_in_decades": 4.9}}, "notes": ["At the end, relaxing in HSE06 led to another structure, with a move of 0.8 Å, so that has no value."]}], "barriers_of_the_other_hops_that_were_found,_in_r²SCAN_at_the_lower_cutoff_eV": [1.01, 1.16, 1.49, 1.6, 1.62, 1.67, 1.97], "notes": ["In r²SCAN, HSE06, DD-PBE0, HISS and relaxed HSE06, another charge's lowest form lies under the top of every hop that was found, so it may sooner change its charge in a film that has free electrons. Doing so in place may take more."]}], "note_on_the_runs": "A run of rough relaxations has up to four, with the time of all and the steps of the longest.", "run_times": ["rough r²SCAN relaxations of a search, in our DFT code, 15 runs (181 atoms): 600 to 1,205 s each on 4 vCPUs (AMD EPYC, Intel Xeon).", "rough r²SCAN bands, with their saddles and descents, in our DFT code, 29 runs (181 atoms): 347 to 3,435 s each on 4 vCPUs (AMD EPYC, Intel Xeon).", "r²SCAN saddle search and single point, in our DFT code, 2 runs (181 atoms): 256 to 886 s each on 8 vCPUs (AMD EPYC, Intel Xeon).", "single points in HSE06, DD-PBE0, HISS, with the search for lower states, in our DFT code, 5 runs (181 atoms): 39 to 41 s each on one H100.", "HSE06 saddle search and single point, in our DFT code, 2 runs (181 atoms): 32 to 36 s each on one H100.", "r²SCAN relaxation and single point, in our DFT code, 3 runs (181 atoms): 222 to 356 s each on 8 vCPUs (AMD EPYC, Intel Xeon).", "HSE06 relaxation and single point, in our DFT code, 3 runs (181 atoms): 23 to 24 s each on one H100.", "the whole cell's rough r²SCAN force constants, by finite differences, in our DFT code, 5 runs (181 atoms): 214 to 233 s each on one H100."]}